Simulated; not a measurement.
{"material": "Cm ScAl₃N₄(010) [wurtzite (11-20)] on F-43m SiGe(110)", "family": "junctions of semiconductors and insulators", "design": {"substrate": "SiGe", "film": "ScAl3N4", "fit": 1}, "method": "One abrupt interface between two stoichiometric slabs in vacuum, at 0 K, with the film strained to the substrate. Indices are on the axes of each space group's standard setting. Each crystal was relaxed beforehand in r²SCAN+rVV10 in VASP. The learned potential PET-MAD ranked its faces and endings, and with D3 chose the arrangement, and but for magnetic metals and some other magnets set the film's thinning and inner displacements and each slab's far face, which DFT holds as they are. r²SCAN+rVV10 in our DFT code (PAW, 480 eV, dipole correction) relaxed up to 6 Å on each side of the interface, and the same atoms of each slab alone, for up to three pairs of endings. The values are those of the pair with the highest work of separation less the cost of its two cuts, which is the potential's less what the bare slabs gain in DFT. Band edges are those of the unstrained bulk crystals in HSE06, plus any spin–orbit shift from r²SCAN in VASP, lined up by the atoms' potentials in each slab's middle, and followed to the interface along any field there.", "check_against_measurements": {"summary": "The valence offsets were compared with published measurements on 103 pairs, whatever face was measured, and the conduction offsets on 40, many of them derived from measured gaps. They were 0.91 and 0.93 eV off (root mean square). Half of the valence offsets were within 0.38 eV, but 19 missed by over 1 eV, and the worst by 3.9 eV. Sorted afterwards, those with a face that is said to be made neutral by a partly filled plane, or with a warning of a field, did no better than predicting no change, and those with a gap of over 6 eV were about 1.2 eV off. The work and the dipole are unchecked. About a fifth of the library was added after this comparison: most of its magnets, ordered alloys and semimetals, every crystal of over 24 atoms, and those with Pr, Nd or a noble gas.", "properties": {"valence offset": {"bar": "missed, with a mean error in a change of 0.92 eV, against a bar of 0.35 and 1.76 for predicting no change", "least_change_taken_as_resolved": "0.95 eV"}, "conduction offset": {"bar": "missed, with a mean error in a change of 0.70 eV, against a bar of 0.35 and 1.42 for predicting no change", "least_change_taken_as_resolved": "0.95 eV"}}}, "known_limit": "Our DFT code often warns that a k-mesh, which is shifted off Γ, lacks the crystal's symmetry. For 107 bulk crystals with that warning, the HSE06 gaps were within 0.1 eV of VASP's. Its effect on the slabs is untested.", "warnings": ["ScAl₃N₄ is a small ordered cell, which stands for a crystal whose mixed atoms are usually disordered. Its gap and band edges may differ from a random one's by a few tenths of an eV.", "Nothing tests how far the two crystals would react in time, or whether this interface could be grown. Other faces, endings or oxygen contents can give very different values."], "caution": "Some of these results are doubtful; see the notes after them.", "substrate": {"formula": "SiGe", "space_group": "F-43m", "lattice_lengths_A": [5.53, 5.53, 5.53], "face": "(110)", "cells_in_the_ending": 1, "outer_planes_before_relaxing": "SiGe, SiGe at 2.0 Å", "on_the_relaxed_bare_face": "each element's outermost atom lies at a depth of 0.0 Å for Ge and 0.8 Å for Si", "hse06_gap_eV": 1.01, "r2scan_rvv10_gap_without_spin_orbit_coupling_eV": 0.72, "spin_orbit_coupling_included": true, "bare_ionisation_energy_eV": 5.19, "bare_electron_affinity_eV": 4.18}, "film": {"formula": "ScAl3N4", "space_group": "Cm", "lattice_lengths_A": [11.554, 3.202, 5.592], "face": "(010)", "cells_in_the_ending": 1, "outer_planes_before_relaxing": "ScAl₃N₄, ScAl₃N₄ at 1.6 Å", "on_the_relaxed_bare_face": "each element's outermost atom lies at a depth of 0.0 Å for Sc, 0.0 Å for N and 0.4 Å for Al", "note": "The lattice lengths are the unstrained crystal's, and the bare levels the strained film's.", "hse06_gap_eV": 5.04, "r2scan_rvv10_gap_without_spin_orbit_coupling_eV": 4.23, "spin_orbit_coupling_included": false, "bare_ionisation_energy_eV": 6.02, "bare_electron_affinity_eV": 0.98}, "fit": "2 cells of ScAl₃N₄(010) on 5 of SiGe(110), with [001] along [001], in 108.1 Å² and 322 atoms; the film is strained by −1.1% and −3.3% in the plane and +2.0% along its normal", "values": {"valence_offset_eV": -2.81, "conduction_offset_eV": 1.22, "work_of_separation_J_per_m2": 2.16, "shortest_distance_across_A": 1.75, "interface_dipole_eV": -1.98, "alignment": "straddling (type I), with the lower conduction edge in SiGe and the higher valence edge in SiGe"}, "standard_errors": {}, "definitions": {"valence_offset_eV": "The film's valence edge less the substrate's.", "conduction_offset_eV": "The film's conduction edge less the substrate's.", "work_of_separation_J_per_m2": "The energy to part the interface into two relaxed slabs, with the film still strained.", "shortest_distance_across_A": "The shortest distance between an atom of the substrate and one of the film.", "interface_dipole_eV": "How far joining raises the film's levels against the substrate's, from where a common vacuum level puts them."}, "search": ["the learned potential PET-MAD, with D3's dispersion, relaxed 32 placings, and has a work of separation of 2.19 J/m² for this one", "SiGe ends, before relaxing and in one cell of its face, in SiGe, SiGe at 2.0 Å", "ScAl₃N₄ ends, before relaxing and in one cell of its face, in ScAl₃N₄, ScAl₃N₄ at 1.6 Å", "ScAl₃N₄'s indices are on its ordered cell's axes, and its (010) is the (11-20) face of its parent wurtzite", "the far face of SiGe, away from the interface, is capped with hydrogen, which the count of atoms includes"], "other_endings": [], "bonding": "shortest distance across 1.75 Å (N–Si, the film's atom first); contacts within 1.17 times their covalent radii and 0.7 Å of both atoms' shortest: N–Si 2.8 per nm² at 1.75–1.77 Å, N–Ge 1.8 per nm² at 1.93–2.01 Å, Al–Si 1.8 per nm² at 2.41–2.44 Å, Al–Ge 1.8 per nm² at 2.45 Å, Sc–Ge 0.9 per nm² at 2.60 Å", "structure": {"cell_A": [[0.0, 5.53, 0.0], [-19.553, 0.0, 0.0], [0.0, 0.0, 56.0]], "symbols": "Ge Si Ge Si Ge Si Ge Si Ge Si Ge Si Ge Si Ge Si Ge Si Ge Si Ge Si Ge Si H H Ge Si Ge Si Ge Si Ge Si Ge Si Ge Si Ge Si Ge Si Ge Si Ge Si Ge Si Ge Si H H Ge Si Ge Si Ge Si Ge Si Ge Si Ge Si Ge Si Ge Si Ge Si Ge Si Ge Si Ge Si H H Ge Si Ge Si Ge Si Ge Si Ge Si Ge Si Ge Si Ge Si Ge Si Ge Si Ge Si Ge Si H H Ge Si Ge Si Ge Si Ge Si Ge Si Ge Si Ge Si Ge Si Ge Si Ge Si Ge Si Ge Si H H Sc Al Al Al N N N N Sc Al Al Al N N N N Sc Al Al Al N N N N Sc Al Al Al N N N N Sc Al Al Al N N N N Sc Al Al Al N N N N Sc Al Al Al N N N N Sc Al Al Al N N N N Sc Al Al Al N N N N Sc Al Al Al N N N N Sc Al Al Al N N N N Sc Al Al Al N N N N Sc Al Al Al N N N N Sc Al Al Al N N N N Sc Al Al Al N N N N Sc Al Al Al N N N N Sc Al Al Al N N N N Sc Al Al Al N N N N Sc Al Al Al N N N N Sc Al Al Al N N N N Sc Al Al Al N N N N Sc Al Al Al N N N N Sc Al Al Al N N N N Sc Al Al Al N N N N", "substrate_atoms": 130, "positions_from_the_learned_potential_A": [[-13.68, 2.75, 7.86], [-11.72, 1.4, 7.84], [-15.64, 0.0, 9.78], [-13.68, 4.15, 9.78], [-13.68, 2.77, 11.73], [-15.64, 1.38, 11.73], [-15.64, 0.0, 13.69], [-13.69, 4.15, 13.69], [-13.69, 2.77, 15.64], [-15.64, 1.38, 15.64], [-15.64, 5.53, 17.6], [-13.69, 4.15, 17.6], [-13.69, 2.77, 19.55], [-15.64, 1.38, 19.55], [-15.64, 0.0, 21.51], [-13.69, 4.15, 21.51], [-13.69, 2.77, 23.46], [-15.64, 1.38, 23.46], [-15.68, 0.0, 25.49], [-13.74, 4.12, 25.46], [-13.74, 2.69, 27.4], [-15.66, 1.27, 27.57], [-15.46, 5.43, 29.64], [-13.4, 3.94, 29.4], [-13.68, 3.64, 6.61], [-11.72, 0.52, 6.64], [-9.77, 2.75, 7.86], [-7.81, 1.4, 7.84], [-11.72, 0.0, 9.78], [-9.77, 4.15, 9.78], [-9.77, 2.77, 11.73], [-11.73, 1.38, 11.73], [-11.73, 0.0, 13.69], [-9.78, 4.15, 13.69], [-9.78, 2.77, 15.64], [-11.73, 1.38, 15.64], [-11.73, 5.53, 17.6], [-9.78, 4.15, 17.6], [-9.78, 2.77, 19.55], [-11.73, 1.38, 19.55], [-11.73, 0.0, 21.51], [-9.78, 4.15, 21.51], [-9.78, 2.77, 23.46], [-11.73, 1.38, 23.46], [-11.77, 5.5, 25.38], [-9.79, 4.16, 25.4], [-9.83, 2.78, 27.34], [-11.77, 1.37, 27.29], [-11.75, 0.05, 29.21], [-9.81, 4.22, 29.24], [-9.77, 3.64, 6.61], [-7.81, 0.52, 6.64], [-5.86, 2.75, 7.86], [-3.9, 1.4, 7.84], [-7.81, 0.0, 9.78], [-5.86, 4.15, 9.78], [-5.86, 2.77, 11.73], [-7.82, 1.38, 11.73], [-7.82, 0.0, 13.69], [-5.87, 4.15, 13.69], [-5.87, 2.77, 15.64], [-7.82, 1.38, 15.64], [-7.82, 5.53, 17.6], [-5.87, 4.15, 17.6], [-5.87, 2.77, 19.55], [-7.82, 1.38, 19.55], [-7.82, 0.0, 21.51], [-5.87, 4.15, 21.51], [-5.87, 2.77, 23.46], [-7.82, 1.38, 23.46], [-7.83, 0.01, 25.38], [-5.86, 4.16, 25.4], [-5.82, 2.78, 27.34], [-7.83, 1.47, 27.25], [-7.85, 5.46, 28.96], [-5.79, 4.32, 29.17], [-5.86, 3.64, 6.61], [-3.9, 0.52, 6.64], [-1.95, 2.75, 7.86], [-19.55, 1.4, 7.84], [-3.9, 0.0, 9.78], [-1.95, 4.15, 9.78], [-1.95, 2.77, 11.73], [-3.91, 1.38, 11.73], [-3.91, 0.0, 13.69], [-1.96, 4.15, 13.69], [-1.96, 2.77, 15.64], [-3.91, 1.38, 15.64], [-3.91, 5.53, 17.6], [-1.96, 4.15, 17.6], [-1.96, 2.77, 19.55], [-3.91, 1.38, 19.55], [-3.91, 0.0, 21.51], [-1.96, 4.15, 21.51], [-1.96, 2.77, 23.46], [-3.91, 1.38, 23.46], [-3.89, 5.5, 25.36], [-1.91, 4.17, 25.41], [-1.91, 2.75, 27.33], [-3.86, 1.41, 27.24], [-3.81, 0.09, 29.14], [-2.17, 3.97, 29.35], [-1.95, 3.64, 6.61], [-19.54, 0.52, 6.64], [-17.59, 2.75, 7.86], [-15.64, 1.4, 7.84], [-19.55, 0.0, 9.78], [-17.59, 4.15, 9.78], [-17.59, 2.77, 11.73], [-19.55, 1.38, 11.73], [0.0, 0.0, 13.69], [-17.6, 4.15, 13.69], [-17.6, 2.77, 15.64], [0.0, 1.38, 15.64], [0.0, 5.53, 17.6], [-17.6, 4.15, 17.6], [-17.6, 2.77, 19.55], [0.0, 1.38, 19.55], [0.0, 0.0, 21.51], [-17.6, 4.15, 21.51], [-17.6, 2.77, 23.46], [0.0, 1.38, 23.46], [-19.5, 0.01, 25.48], [-17.59, 4.08, 25.53], [-17.6, 2.76, 27.61], [-0.01, 1.34, 27.51], [-0.26, 0.01, 29.52], [-17.72, 4.14, 29.68], [-17.59, 3.64, 6.61], [-15.63, 0.52, 6.64], [-2.7, 4.01, 49.39], [-4.85, 0.28, 48.81], [-7.35, 4.32, 48.96], [-0.11, 0.18, 48.94], [-3.09, 0.45, 49.11], [-5.55, 4.15, 49.05], [-17.92, 0.34, 49.35], [-0.76, 4.05, 49.06], [-17.37, 1.36, 47.68], [-0.15, 3.21, 47.55], [-2.53, 1.34, 47.57], [-5.03, 3.16, 47.54], [-17.8, 3.36, 47.54], [-0.6, 1.34, 47.53], [-3.18, 3.07, 47.66], [-5.52, 1.35, 47.48], [-2.66, 4.09, 45.96], [-4.97, 0.47, 45.87], [-7.44, 4.15, 45.91], [-0.15, 0.41, 45.89], [-3.07, 0.57, 45.92], [-5.49, 4.13, 45.91], [-17.84, 0.36, 45.98], [-0.59, 4.09, 45.89], [-17.3, 1.34, 44.29], [-0.07, 3.24, 44.29], [-2.55, 1.39, 44.29], [-5.05, 3.19, 44.29], [-17.72, 3.34, 44.29], [-0.61, 1.38, 44.29], [-3.2, 3.1, 44.29], [-5.46, 1.33, 44.29], [-2.64, 4.1, 42.66], [-4.96, 0.48, 42.66], [-7.44, 4.15, 42.66], [-0.16, 0.42, 42.66], [-3.06, 0.58, 42.66], [-5.5, 4.15, 42.66], [-17.86, 0.34, 42.66], [-0.57, 4.1, 42.66], [-17.3, 1.34, 41.03], [-0.07, 3.24, 41.03], [-2.55, 1.39, 41.03], [-5.05, 3.19, 41.03], [-17.72, 3.34, 41.03], [-0.61, 1.38, 41.03], [-3.2, 3.1, 41.03], [-5.46, 1.33, 41.03], [-2.64, 4.1, 39.4], [-4.96, 0.48, 39.39], [-7.44, 4.15, 39.4], [-0.16, 0.42, 39.4], [-3.06, 0.58, 39.4], [-5.5, 4.15, 39.4], [-17.86, 0.34, 39.4], [-0.57, 4.1, 39.39], [-17.3, 1.34, 37.76], [-0.07, 3.24, 37.76], [-2.55, 1.39, 37.76], [-5.05, 3.19, 37.76], [-17.72, 3.34, 37.76], [-0.61, 1.38, 37.76], [-3.2, 3.1, 37.76], [-5.46, 1.33, 37.76], [-2.64, 4.1, 36.12], [-4.93, 0.5, 36.18], [-7.41, 4.19, 36.21], [-0.16, 0.4, 36.15], [-3.03, 0.59, 36.11], [-5.47, 4.18, 36.16], [-17.85, 0.31, 36.11], [-0.58, 4.07, 36.14], [-17.34, 1.27, 34.45], [-0.12, 3.18, 34.54], [-2.52, 1.39, 34.47], [-5.0, 3.24, 34.57], [-17.78, 3.28, 34.48], [-0.59, 1.3, 34.46], [-3.15, 3.13, 34.41], [-5.46, 1.42, 34.64], [-2.79, 4.11, 32.69], [-4.98, 0.58, 33.07], [-7.46, 4.21, 33.17], [-0.18, 0.25, 32.87], [-3.07, 0.62, 32.83], [-5.48, 4.29, 33.02], [-17.85, 0.24, 32.79], [-0.69, 3.98, 32.93], [-17.66, 1.16, 31.03], [-0.49, 2.88, 31.42], [-3.43, 1.46, 31.14], [-5.84, 3.37, 31.4], [-18.04, 3.25, 31.17], [-0.32, 1.04, 31.15], [-2.36, 3.05, 30.82], [-5.29, 1.62, 31.54], [-12.48, 4.01, 49.39], [-14.63, 0.28, 48.81], [-17.13, 4.32, 48.96], [-9.89, 0.18, 48.94], [-12.87, 0.45, 49.11], [-15.32, 4.15, 49.05], [-8.14, 0.34, 49.35], [-10.53, 4.05, 49.06], [-7.59, 1.36, 47.68], [-9.92, 3.21, 47.55], [-12.31, 1.34, 47.57], [-14.81, 3.16, 47.54], [-8.02, 3.36, 47.54], [-10.38, 1.34, 47.53], [-12.95, 3.07, 47.66], [-15.29, 1.35, 47.48], [-12.43, 4.09, 45.96], [-14.75, 0.47, 45.87], [-17.22, 4.15, 45.91], [-9.92, 0.41, 45.89], [-12.85, 0.57, 45.92], [-15.27, 4.13, 45.91], [-8.06, 0.36, 45.98], [-10.37, 4.09, 45.89], [-7.53, 1.34, 44.29], [-9.84, 3.24, 44.29], [-12.33, 1.39, 44.29], [-14.82, 3.19, 44.29], [-7.95, 3.34, 44.29], [-10.39, 1.38, 44.29], [-12.97, 3.1, 44.29], [-15.24, 1.33, 44.29], [-12.42, 4.1, 42.66], [-14.73, 0.48, 42.66], [-17.21, 4.15, 42.66], [-9.94, 0.42, 42.66], [-12.84, 0.58, 42.66], [-15.28, 4.15, 42.66], [-8.09, 0.34, 42.66], [-10.35, 4.1, 42.66], [-7.53, 1.34, 41.03], [-9.84, 3.24, 41.03], [-12.33, 1.39, 41.03], [-14.82, 3.19, 41.03], [-7.95, 3.34, 41.03], [-10.39, 1.38, 41.03], [-12.97, 3.1, 41.03], [-15.24, 1.33, 41.03], [-12.42, 4.1, 39.4], [-14.73, 0.48, 39.39], [-17.21, 4.15, 39.4], [-9.94, 0.42, 39.4], [-12.84, 0.58, 39.4], [-15.28, 4.15, 39.4], [-8.09, 0.34, 39.4], [-10.35, 4.1, 39.39], [-7.53, 1.34, 37.76], [-9.84, 3.24, 37.76], [-12.33, 1.39, 37.76], [-14.82, 3.19, 37.76], [-7.95, 3.34, 37.76], [-10.39, 1.38, 37.76], [-12.97, 3.1, 37.76], [-15.24, 1.33, 37.76], [-12.48, 4.09, 36.08], [-14.76, 0.46, 36.12], [-17.22, 4.11, 36.12], [-9.95, 0.43, 36.17], [-12.87, 0.59, 36.1], [-15.27, 4.1, 36.08], [-8.1, 0.35, 36.14], [-10.42, 4.13, 36.18], [-7.52, 1.42, 34.57], [-9.89, 3.27, 34.6], [-12.34, 1.37, 34.45], [-14.82, 3.11, 34.47], [-8.01, 3.37, 34.68], [-10.41, 1.41, 34.59], [-12.96, 3.12, 34.31], [-15.26, 1.26, 34.44], [-12.3, 4.08, 32.65], [-14.81, 0.32, 32.84], [-17.33, 4.03, 32.83], [-9.87, 0.53, 32.99], [-12.92, 0.53, 32.77], [-15.39, 3.98, 32.78], [-8.0, 0.37, 32.91], [-10.28, 4.22, 32.98], [-7.39, 1.2, 31.22], [-9.56, 3.25, 31.48], [-12.1, 1.38, 31.23], [-14.85, 2.84, 31.42], [-7.7, 3.16, 31.67], [-10.36, 1.63, 31.62], [-13.11, 3.02, 30.88], [-15.47, 1.13, 31.2]], "relaxed_positions_A": [[-13.68, 2.75, 7.86], [-11.72, 1.4, 7.84], [-15.64, 0.0, 9.78], [-13.68, 4.15, 9.78], [-13.68, 2.77, 11.73], [-15.64, 1.38, 11.73], [-15.64, 0.0, 13.69], [-13.69, 4.15, 13.69], [-13.69, 2.77, 15.64], [-15.64, 1.38, 15.64], [-15.64, 5.53, 17.6], [-13.69, 4.15, 17.6], [-13.69, 2.77, 19.55], [-15.64, 1.38, 19.55], [-15.64, 0.0, 21.51], [-13.69, 4.15, 21.51], [-13.69, 2.77, 23.46], [-15.64, 1.38, 23.46], [-15.68, -0.01, 25.48], [-13.73, 4.13, 25.45], [-13.73, 2.7, 27.39], [-15.65, 1.28, 27.55], [-15.43, 5.41, 29.64], [-13.35, 3.94, 29.38], [-13.68, 3.64, 6.61], [-11.72, 0.52, 6.64], [-9.77, 2.75, 7.86], [-7.81, 1.4, 7.84], [-11.72, 0.0, 9.78], [-9.77, 4.15, 9.78], [-9.77, 2.77, 11.73], [-11.73, 1.38, 11.73], [-11.73, 0.0, 13.69], [-9.78, 4.15, 13.69], [-9.78, 2.77, 15.64], [-11.73, 1.38, 15.64], [-11.73, 5.53, 17.6], [-9.78, 4.15, 17.6], [-9.78, 2.77, 19.55], [-11.73, 1.38, 19.55], [-11.73, 0.0, 21.51], [-9.78, 4.15, 21.51], [-9.78, 2.77, 23.46], [-11.73, 1.38, 23.46], [-11.76, 5.5, 25.38], [-9.78, 4.15, 25.41], [-9.82, 2.78, 27.35], [-11.75, 1.37, 27.27], [-11.73, 0.06, 29.22], [-9.8, 4.2, 29.27], [-9.77, 3.64, 6.61], [-7.81, 0.52, 6.64], [-5.86, 2.75, 7.86], [-3.9, 1.4, 7.84], [-7.81, 0.0, 9.78], [-5.86, 4.15, 9.78], [-5.86, 2.77, 11.73], [-7.82, 1.38, 11.73], [-7.82, 0.0, 13.69], [-5.87, 4.15, 13.69], [-5.87, 2.77, 15.64], [-7.82, 1.38, 15.64], [-7.82, 5.53, 17.6], [-5.87, 4.15, 17.6], [-5.87, 2.77, 19.55], [-7.82, 1.38, 19.55], [-7.82, 0.0, 21.51], [-5.87, 4.15, 21.51], [-5.87, 2.77, 23.46], [-7.82, 1.38, 23.46], [-7.82, 0.01, 25.37], [-5.87, 4.16, 25.4], [-5.83, 2.79, 27.35], [-7.83, 1.46, 27.23], [-7.88, 5.55, 29.02], [-5.82, 4.33, 29.19], [-5.86, 3.64, 6.61], [-3.9, 0.52, 6.64], [-1.95, 2.75, 7.86], [-19.55, 1.4, 7.84], [-3.9, 0.0, 9.78], [-1.95, 4.15, 9.78], [-1.95, 2.77, 11.73], [-3.91, 1.38, 11.73], [-3.91, 0.0, 13.69], [-1.96, 4.15, 13.69], [-1.96, 2.77, 15.64], [-3.91, 1.38, 15.64], [-3.91, 5.53, 17.6], [-1.96, 4.15, 17.6], [-1.96, 2.77, 19.55], [-3.91, 1.38, 19.55], [-3.91, 0.0, 21.51], [-1.96, 4.15, 21.51], [-1.96, 2.77, 23.46], [-3.91, 1.38, 23.46], [-3.9, 5.51, 25.36], [-1.92, 4.18, 25.41], [-1.92, 2.76, 27.32], [-3.87, 1.42, 27.23], [-3.83, 0.1, 29.16], [-2.21, 3.97, 29.34], [-1.95, 3.64, 6.61], [-19.54, 0.52, 6.64], [-17.59, 2.75, 7.86], [-15.64, 1.4, 7.84], [-19.55, 0.0, 9.78], [-17.59, 4.15, 9.78], [-17.59, 2.77, 11.73], [-19.55, 1.38, 11.73], [0.0, 0.0, 13.69], [-17.6, 4.15, 13.69], [-17.6, 2.77, 15.64], [0.0, 1.38, 15.64], [0.0, 5.53, 17.6], [-17.6, 4.15, 17.6], [-17.6, 2.77, 19.55], [0.0, 1.38, 19.55], [0.0, 0.0, 21.51], [-17.6, 4.15, 21.51], [-17.6, 2.77, 23.46], [0.0, 1.38, 23.46], [-19.51, -0.0, 25.47], [-17.6, 4.09, 25.51], [-17.6, 2.76, 27.62], [-0.03, 1.35, 27.49], [-0.29, -0.0, 29.53], [-17.71, 4.16, 29.69], [-17.59, 3.64, 6.61], [-15.63, 0.52, 6.64], [-2.69, 4.03, 49.41], [-4.84, 0.31, 48.83], [-7.34, 4.35, 48.98], [-0.1, 0.21, 48.95], [-3.08, 0.48, 49.13], [-5.53, 4.18, 49.07], [-17.91, 0.37, 49.36], [-0.74, 4.08, 49.08], [-17.35, 1.39, 47.7], [-0.13, 3.24, 47.56], [-2.52, 1.36, 47.59], [-5.01, 3.19, 47.55], [-17.78, 3.39, 47.56], [-0.58, 1.37, 47.54], [-3.16, 3.1, 47.67], [-5.5, 1.37, 47.5], [-2.64, 4.12, 45.98], [-4.95, 0.5, 45.89], [-7.43, 4.18, 45.93], [-0.13, 0.43, 45.9], [-3.06, 0.6, 45.93], [-5.48, 4.16, 45.93], [-17.82, 0.38, 45.99], [-0.58, 4.12, 45.91], [-17.29, 1.37, 44.31], [-0.05, 3.27, 44.31], [-2.53, 1.42, 44.31], [-5.03, 3.22, 44.31], [-17.71, 3.37, 44.31], [-0.6, 1.41, 44.31], [-3.18, 3.13, 44.31], [-5.44, 1.36, 44.31], [-2.62, 4.13, 42.68], [-4.94, 0.51, 42.68], [-7.42, 4.18, 42.68], [-0.14, 0.45, 42.68], [-3.04, 0.6, 42.68], [-5.49, 4.17, 42.68], [-17.85, 0.37, 42.68], [-0.56, 4.12, 42.68], [-17.29, 1.37, 41.04], [-0.05, 3.27, 41.04], [-2.53, 1.42, 41.04], [-5.03, 3.22, 41.04], [-17.71, 3.37, 41.04], [-0.6, 1.41, 41.04], [-3.18, 3.13, 41.04], [-5.44, 1.36, 41.04], [-2.62, 4.13, 39.41], [-4.94, 0.51, 39.41], [-7.42, 4.18, 39.41], [-0.14, 0.45, 39.41], [-3.04, 0.6, 39.41], [-5.49, 4.17, 39.41], [-17.85, 0.37, 39.41], [-0.56, 4.12, 39.41], [-17.29, 1.37, 37.78], [-0.05, 3.27, 37.78], [-2.53, 1.42, 37.78], [-5.03, 3.22, 37.78], [-17.71, 3.37, 37.78], [-0.6, 1.41, 37.78], [-3.18, 3.13, 37.78], [-5.44, 1.36, 37.78], [-2.65, 4.13, 36.11], [-4.91, 0.53, 36.19], [-7.38, 4.22, 36.23], [-0.14, 0.42, 36.15], [-3.02, 0.62, 36.13], [-5.44, 4.21, 36.18], [-17.83, 0.34, 36.13], [-0.58, 4.1, 36.15], [-17.36, 1.3, 34.43], [-0.12, 3.21, 34.53], [-2.49, 1.41, 34.47], [-4.98, 3.26, 34.57], [-17.78, 3.32, 34.49], [-0.57, 1.33, 34.47], [-3.13, 3.15, 34.41], [-5.46, 1.45, 34.66], [-2.8, 4.13, 32.66], [-4.96, 0.61, 33.09], [-7.45, 4.23, 33.19], [-0.18, 0.27, 32.85], [-3.05, 0.63, 32.85], [-5.47, 4.32, 33.05], [-17.85, 0.27, 32.77], [-0.69, 4.0, 32.92], [-17.65, 1.17, 30.98], [-0.48, 2.92, 31.38], [-3.43, 1.48, 31.14], [-5.83, 3.4, 31.41], [-18.01, 3.25, 31.18], [-0.31, 1.08, 31.13], [-2.37, 3.06, 30.82], [-5.26, 1.66, 31.59], [-12.46, 4.03, 49.41], [-14.62, 0.31, 48.83], [-17.11, 4.35, 48.98], [-9.88, 0.21, 48.95], [-12.85, 0.48, 49.13], [-15.31, 4.18, 49.07], [-8.13, 0.37, 49.36], [-10.52, 4.08, 49.08], [-7.58, 1.39, 47.7], [-9.91, 3.24, 47.56], [-12.29, 1.36, 47.59], [-14.79, 3.19, 47.55], [-8.0, 3.39, 47.56], [-10.36, 1.37, 47.54], [-12.94, 3.1, 47.67], [-15.28, 1.37, 47.5], [-12.42, 4.12, 45.98], [-14.73, 0.5, 45.89], [-17.2, 4.18, 45.93], [-9.91, 0.43, 45.9], [-12.83, 0.6, 45.93], [-15.26, 4.16, 45.93], [-8.05, 0.38, 45.99], [-10.35, 4.12, 45.91], [-7.51, 1.37, 44.31], [-9.83, 3.27, 44.31], [-12.31, 1.42, 44.31], [-14.81, 3.22, 44.31], [-7.93, 3.37, 44.31], [-10.37, 1.41, 44.31], [-12.96, 3.13, 44.31], [-15.22, 1.36, 44.31], [-12.4, 4.13, 42.68], [-14.72, 0.51, 42.68], [-17.2, 4.18, 42.68], [-9.92, 0.45, 42.68], [-12.82, 0.6, 42.68], [-15.26, 4.17, 42.68], [-8.07, 0.37, 42.68], [-10.33, 4.12, 42.68], [-7.51, 1.37, 41.04], [-9.83, 3.27, 41.04], [-12.31, 1.42, 41.04], [-14.81, 3.22, 41.04], [-7.93, 3.37, 41.04], [-10.37, 1.41, 41.04], [-12.96, 3.13, 41.04], [-15.22, 1.36, 41.04], [-12.4, 4.13, 39.41], [-14.72, 0.51, 39.41], [-17.2, 4.18, 39.41], [-9.92, 0.45, 39.41], [-12.82, 0.6, 39.41], [-15.26, 4.17, 39.41], [-8.07, 0.37, 39.41], [-10.33, 4.12, 39.41], [-7.51, 1.37, 37.78], [-9.83, 3.27, 37.78], [-12.31, 1.42, 37.78], [-14.81, 3.22, 37.78], [-7.93, 3.37, 37.78], [-10.37, 1.41, 37.78], [-12.96, 3.13, 37.78], [-15.22, 1.36, 37.78], [-12.47, 4.11, 36.07], [-14.75, 0.49, 36.12], [-17.19, 4.14, 36.12], [-9.93, 0.45, 36.19], [-12.87, 0.62, 36.11], [-15.25, 4.12, 36.09], [-8.07, 0.38, 36.16], [-10.42, 4.16, 36.21], [-7.52, 1.45, 34.56], [-9.88, 3.31, 34.62], [-12.31, 1.38, 34.44], [-14.81, 3.12, 34.45], [-8.0, 3.4, 34.72], [-10.39, 1.44, 34.63], [-12.95, 3.13, 34.31], [-15.28, 1.27, 34.45], [-12.26, 4.07, 32.62], [-14.8, 0.32, 32.84], [-17.31, 4.05, 32.82], [-9.86, 0.55, 33.01], [-12.92, 0.52, 32.79], [-15.39, 3.98, 32.79], [-8.01, 0.38, 32.94], [-10.28, 4.26, 33.02], [-7.33, 1.22, 31.26], [-9.54, 3.27, 31.51], [-12.12, 1.38, 31.24], [-14.87, 2.86, 31.39], [-7.69, 3.16, 31.73], [-10.42, 1.7, 31.72], [-13.12, 3.02, 30.87], [-15.48, 1.14, 31.21]], "largest_force_eV_per_A": 0.044}, "notes_on_the_results": {"warnings": ["Alone, the slab of SiGe has states deep in its gap, as a face that isn't fully reconstructed does. Its bare levels, the dipole and the work may therefore be far from a real surface's, and so may the line-up where the crystals hardly bond."]}, "run_times": ["structure search with the learned potential PET-MAD and D3 (322 atoms): 700 s on 16 vCPUs (Intel Xeon).", "r²SCAN+rVV10 potentials and edges of a bulk crystal in our DFT code, 2 runs (2 to 8 atoms): 3 to 4 s each on 16 vCPUs (AMD EPYC).", "HSE06 band edges of a bulk crystal in our DFT code, 2 runs (2 to 8 atoms): 4 to 8 s each on 16 vCPUs (AMD EPYC).", "r²SCAN+rVV10 relaxation of a slab in our DFT code (322 atoms): 1,631 s on 60 vCPUs (Intel Xeon).", "r²SCAN+rVV10 single point of a slab in our DFT code (322 atoms): 324 s on 60 vCPUs (Intel Xeon).", "r²SCAN+rVV10 relaxation of a slab in our DFT code, 2 runs (130 to 192 atoms): 178 to 181 s each on 16 vCPUs (AMD EPYC).", "r²SCAN+rVV10 single point of a slab in our DFT code, 2 runs (130 to 192 atoms): 90 to 97 s each on 16 vCPUs (AMD EPYC)."]}